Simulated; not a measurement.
{"property": "ideal shear strength", "host": "Cu3Sn", "host_structure": "D0a", "load": "shear on (0 1 0) along [1 0 0]", "series": ["Ideal strengths of D0a Cu3Sn", "The ideal strength of D0a crystals in shear on (0 1 0) along [1 0 0]"], "definition": "The crystal's (0 1 0) planes, whose normal is z, are sheared evenly towards [1 0 0], which is x, with its atoms and the other five stresses relaxed. The ideal strength is the first peak of the true stress against the engineering strain, along a path that keeps the cell's periodicity and the symmetry that the load leaves. It is an upper bound for a crystal with no defects, and real ones usually fail far below it.", "method": "r²SCAN, PBEsol and RPBE each relaxed the crystal and followed its own path, in VASP 6.6.1 (a patched build), in a cell of 8 atoms with 864 k-points and Methfessel–Paxton smearing of 0.2 eV. All values are from plane waves to 600 eV and the PAW datasets Cu_GW and Sn_d_GW. Stresses were corrected for the basis's Pulay stress. An optimiser of ours relaxed whatever the load's symmetry leaves free, until what was left should change the stress by about 1% or 0.02 GPa, though a point, even the peak, can be some 6% high where the crystal is about to give way. The highest point was then nudged, within that symmetry, and relaxed again more tightly. A fall of under 2% or 0.12 GPa isn't counted as a peak. The peak is the highest calculated point, so its strain can be off by half a step, and its stress can be about 2% low. The runs had no spin. r²SCAN's path was tested near its highest stress, and further back if it was unstable there. The test took the phonons by finite displacements (Phonopy), at the 2 wavevectors of a supercell of 16 atoms with 192 k-points, and long waves in every direction from the elastic constants under that stress. It misses instabilities at other wavevectors, and any that has healed by that strain. Wavevectors are in the conventional cell's reciprocal vectors. There is no spin–orbit coupling, zero-point motion or temperature.", "known_errors": "On the cases calculated so far, the main method missed its check against published measurements, most of them taken from abstracts or at second hand: a crystal's lowest limit in shear differed from the stress at an indenter's first pop-in by 38% (1.9 GPa) at the median of 22 crystals, and was the higher in 12, and the order was right in 83% of the pairs whose measurements differ by over 30%. In a sample of cases, a finer k-mesh with less smearing moved most peaks by under 1%, but several metals' by up to 7%. Where a curve pauses, the mesh can also decide whether that pause counts as the first peak, and so change the value severalfold. Single points in a second code, our DFT code, on the same structures gave most peak stresses within 2%, and all over 1 GPa within 6%. A metal's first slope is less certain than its peak. ", "peak_stress_GPa": {"r2SCAN": 5.82, "PBEsol": 5.74, "RPBE": 4.43}, "agreement": "The methods span 1.39 GPa, or 26% of their mean size.", "strain_at_the_peak_percent": {"r2SCAN": 17.5, "PBEsol": 17.5, "RPBE": 17.5}, "how_the_path_ends": {"r2SCAN, PBEsol and RPBE": "The stress passes through a smooth peak."}, "earlier_instability": "In r²SCAN no tested phonon or long wave is clearly unstable at a strain of 14.0%, where the stress is 97% of its highest.", "peak_stress_over_modulus_under_this_load_r2SCAN": 0.094, "unstrained_crystal": {"space_group": "Pmmn (59)", "conventional_cell_to_which_the_indices_refer": {"r2SCAN": {"a_ang": 5.471, "b_ang": 4.285, "c_ang": 4.781}, "PBEsol": {"a_ang": 5.437, "b_ang": 4.263, "c_ang": 4.765}, "RPBE": {"a_ang": 5.606, "b_ang": 4.384, "c_ang": 4.918}}, "modulus_under_this_load_from_the_elastic_constants_r2SCAN_GPa": 62, "the_same_from_a_parabola_through_the_path's_first_three_points_r2SCAN_GPa": 63, "structure_r2SCAN": {"cell_ang": [[0.0, 0.0, 4.285], [5.471, 0.0, 0.0], [0.0, 4.781, 0.0]], "atoms_ang": ["Cu 0.000 3.351 2.142", "Cu 2.735 1.430 0.000", "Cu 1.351 4.040 0.000", "Cu 4.120 4.040 0.000", "Cu 1.385 0.742 2.142", "Cu 4.086 0.742 2.142", "Sn 0.000 1.635 0.000", "Sn 2.735 3.146 2.142"]}}, "path_r2SCAN": {"columns": ["strain_percent", "stress_GPa", "energy_meV_per_atom", "volume_change_percent", "strain_along_z_percent", "the_Cu–Cu_bond_that_stretches_most_ang"], "rows": ["0.0 | 0.0 | 0.0 | 0.0 | 0.0 | 2.625", "1.4 | 0.87 | 0.5 | 0.0 | 0.0 | 2.643", "3.5 | 2.08 | 3.2 | 0.0 | 0.2 | 2.676", "7.0 | 3.78 | 12.3 | 0.1 | 0.9 | 2.74", "10.5 | 5.15 | 26.1 | 0.4 | 1.7 | 2.811", "14.0 | 5.63 | 42.9 | 0.6 | 3.0 | 2.896", "17.5 | 5.82 | 60.1 | 1.0 | 4.3 | 2.985", "19.2 | 5.71 | 68.8 | 1.1 | 4.9 | 3.029", "21.0 | 5.42 | 77.2 | 1.4 | 5.6 | 3.073"]}, "tests_of_stability_r2SCAN": {"columns": ["strain_percent", "lowest_phonon", "stiffness_of_the_softest_long_wave_GPa"], "rows": ["14.0 | 1.72 THz at q = (0.5, 0.5, 0.5) | 6.8"]}, "path_PBEsol_strain_percent_and_stress_GPa": "0.0 0.0; 1.4 0.87; 3.5 2.08; 7.0 3.74; 10.5 5.05; 14.0 5.57; 17.5 5.74; 19.2 5.59; 21.0 5.33", "path_RPBE_strain_percent_and_stress_GPa": "0.0 0.0; 1.4 0.69; 3.5 1.64; 7.0 2.93; 10.5 3.99; 14.0 4.37; 16.3 4.42; 17.5 4.43; 19.2 4.29; 21.0 3.98", "at_the_highest_stress_r2SCAN": {"space_group": "P2/c (13)", "stresses_xx_yy_zz_yz_xz_xy_GPa_tension_positive": [-0.03, -0.02, -0.02, 0.0, 5.82, 0.0], "bonds_in_the_cell_with_their_lengths_unstrained_and_here_ang": ["4 Cu–Cu: 2.62 to 2.98", "4 Cu–Sn: 2.70 to 2.93", "2 Cu–Cu: 2.61 to 2.73", "2 Cu–Cu: 2.70 to 2.73", "4 Cu–Sn: 2.74 to 2.74", "4 Cu–Cu: 2.58 to 2.58", "4 Cu–Sn: 2.76 to 2.75", "4 more sets", "4 Cu–Cu: 2.62 to 2.55", "4 Cu–Cu: 2.95 to 2.83", "2 Cu–Cu: 2.77 to 2.64"], "structure": {"cell_ang": [[0.75, 0.0, 4.467], [5.374, 0.0, 0.0], [0.0, 4.714, 0.0]], "atoms_ang": ["Cu 0.375 3.190 2.234", "Cu 2.687 1.524 0.000", "Cu 1.367 4.024 0.042", "Cu 4.007 4.024 -0.042", "Cu 1.695 0.689 2.191", "Cu 4.428 0.689 2.276", "Sn 0.000 1.640 0.000", "Sn 3.062 3.074 2.234"]}}, "run_times": ["r²SCAN relaxation of the crystal, in VASP (8 atoms): 1,254 s on 32 vCPUs (AMD EPYC).", "r²SCAN relaxations along the path, in VASP, 4 runs (8 atoms): 853 to 1,501 s each on 32 vCPUs (AMD EPYC).", "r²SCAN phonons and stiffness of the unstrained crystal, in VASP (32 atoms): 18,027 s on 32 vCPUs (AMD EPYC).", "r²SCAN phonons and stiffness of the strained crystal, in VASP (16 atoms): 11,949 s on 32 vCPUs (AMD EPYC).", "PBEsol relaxation of the crystal, in VASP (8 atoms): 217 s on 32 vCPUs (AMD EPYC).", "PBEsol relaxations along the path, in VASP, 2 runs (8 atoms): 901 to 1,277 s each on 32 vCPUs (AMD EPYC).", "RPBE relaxation of the crystal, in VASP (8 atoms): 342 s on 32 vCPUs (AMD EPYC).", "RPBE relaxations along the path, in VASP, 2 runs (8 atoms): 1,397 to 1,492 s each on 32 vCPUs (AMD EPYC, Intel Xeon)."]}